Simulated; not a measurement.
{"formula": "Mg6Ag2Zn", "space_group": "Immm", "property": "Bader charges", "method": {"name": "r²SCAN, with Bader's analysis of the density", "program": "our DFT code", "known_error": "In our tests on over 100 crystals, our DFT code's and VASP's mean charges of an element differed by 0.01 e in the median, and by about 0.3 e at most, in perchlorates, where our DFT code's match a calculation with all the electrons."}, "notes": ["Sites are numbered by element in the order of the structure's list, and are given only where an element's atoms differ by 0.05 e or more.", "A Bader charge is not an oxidation state: in a salt it's usually smaller, and in an alloy it also counts how the atoms share the space.", "Our own script averages the atoms' charges, and gives any maximum of the density on a bond between two like atoms of a non-metal or metalloid to those atoms.", "Electrons between the atoms, as in an electride, count as an atom's unless the density has a maximum there."], "structure": {"cell": {"a": 8.454, "b": 9.068, "c": 9.471}, "sites": [["Mg", "8l", 0, 0.218, 0.1653], ["Mg", "8m", 0.3124, 0, 0.253], ["Mg", "8n", 0.3172, 0.2814, 0], ["Ag", "4e", 0.1682, 0, 0], ["Ag", "4i", 0, 0, 0.3555], ["Zn", "2b", 0, 0.5, 0.5], ["Zn", "2d", 0.5, 0, 0.5]], "relaxed_in": "r²SCAN", "starting_structure": "a guess, made by putting other elements into a known structure and scaling its cell"}, "values": {"mean_charges_e": {"Mg": 1.34, "Ag": -2.68, "Zn": -2.7}, "charges_of_unlike_sites_e": {"Mg1": 1.32, "Mg2": 1.33, "Mg3": 1.38, "Ag1": -2.59, "Ag2": -2.77, "Zn1": -1.5, "Zn2": -3.9}, "mean_basin_volumes_Å3": {"Mg": 9.1, "Ag": 41.4, "Zn": 43.8}}, "ground_state": {"method": "r²SCAN", "program": "our DFT code", "energy_above_hull_meV_per_atom": 54, "magnetic_order": "none"}, "run_times": {"this_property": ["Our DFT code, r²SCAN single point with Bader charges (18 atoms, 256 k-points): 43 s on 16 vCPUs (Intel Xeon)."]}}